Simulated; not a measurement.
{"formula": "Mg4B6O13", "space_group": "I-43m", "property": "infrared spectrum", "method": {"name": "r²SCAN, from the harmonic vibrations at Γ and the Born charges", "program": "dft", "known_error": "In our tests of r²SCAN on 200 measured infrared and Raman lines of 41 crystals, half of the frequencies were within 1.6% and nine in ten within 7%, soft ones worst, but no intensity was compared with a measurement."}, "notes": ["By symmetry, the optical modes are 3A1 + 5E, seen in Raman spectra alone; 10T2, seen in both Raman and infrared spectra; and 2A2 + 7T1, seen in neither.", "Only a few kinds of bond are examined in naming a mode's motion, so it may also stretch others.", "The lines are at their harmonic, transverse frequencies. Stability away from Γ wasn't calculated. Intensities are areas, averaged over directions and for a mole of the formula as it's written. A relative one has the largest as 100, and is null where symmetry forbids the line. Only the main shares of the kinetic energy are given.", "The remaining notes are on the crystal's structure and ground state.", "The gap in r²SCAN is typically 20 to 30% too narrow, by our tests."], "values": {"infrared_active_lines": 10, "strongest_line_cm-1": 897, "its_intensity_km_per_mol": 12732, "total_intensity_km_per_mol": 19779, "highest_polar_longitudinal_frequency_cm-1": 1194, "lines": [{"frequency_cm-1": 152, "symmetry": "T1", "relative_intensity": null, "raman_active": false, "kinetic_energy": "O 51%, Mg 43%"}, {"frequency_cm-1": 204, "symmetry": "T2", "relative_intensity": 5, "raman_active": true, "kinetic_energy": "O 75%, Mg 21%"}, {"frequency_cm-1": 296, "symmetry": "T2", "relative_intensity": 2, "raman_active": true, "kinetic_energy": "O 52%, Mg 44%"}, {"frequency_cm-1": 314, "symmetry": "E", "relative_intensity": null, "raman_active": true, "kinetic_energy": "Mg 94%"}, {"frequency_cm-1": 327, "symmetry": "T1", "relative_intensity": null, "raman_active": false, "kinetic_energy": "O 63%, Mg 32%"}, {"frequency_cm-1": 336, "symmetry": "T2", "relative_intensity": 3, "raman_active": true, "kinetic_energy": "Mg 54%, O 41%"}, {"frequency_cm-1": 348, "symmetry": "A1", "relative_intensity": null, "raman_active": true, "kinetic_energy": "O 59%, Mg 41%"}, {"frequency_cm-1": 418, "symmetry": "E", "relative_intensity": null, "raman_active": true, "kinetic_energy": "O 90%"}, {"frequency_cm-1": 423, "symmetry": "A2", "relative_intensity": null, "raman_active": false, "kinetic_energy": "O 57%, B 43%"}, {"frequency_cm-1": 466, "symmetry": "T2", "relative_intensity": 4, "raman_active": true, "kinetic_energy": "O 83%"}, {"frequency_cm-1": 478, "symmetry": "A1", "relative_intensity": null, "raman_active": true, "kinetic_energy": "Mg 51%, O 49%"}, {"frequency_cm-1": 483, "symmetry": "T1", "relative_intensity": null, "raman_active": false, "kinetic_energy": "O 60%, Mg 21%, B 19%"}, {"frequency_cm-1": 514, "symmetry": "T2", "relative_intensity": 9, "raman_active": true, "kinetic_energy": "O 66%, Mg 29%"}, {"frequency_cm-1": 663, "symmetry": "T2", "relative_intensity": 1, "raman_active": true, "kinetic_energy": "O 73%, B 17%"}, {"frequency_cm-1": 676, "symmetry": "T1", "relative_intensity": null, "raman_active": false, "kinetic_energy": "O 56%, B 40%"}, {"frequency_cm-1": 724, "symmetry": "T2", "relative_intensity": 15, "raman_active": true, "kinetic_energy": "O 68%, B 30%"}, {"frequency_cm-1": 734, "symmetry": "A1", "relative_intensity": null, "raman_active": true, "kinetic_energy": "O 92%"}, {"frequency_cm-1": 740, "symmetry": "E", "relative_intensity": null, "raman_active": true, "kinetic_energy": "O 95%"}, {"frequency_cm-1": 813, "symmetry": "T1", "relative_intensity": null, "raman_active": false, "kinetic_energy": "O 71%, B 29%"}, {"frequency_cm-1": 848, "symmetry": "E", "relative_intensity": null, "raman_active": true, "kinetic_energy": "O 61%, B 39%"}, {"frequency_cm-1": 875, "symmetry": "A2", "relative_intensity": null, "raman_active": false, "kinetic_energy": "B 57%, O 43%", "motion": "stretches B–O"}, {"frequency_cm-1": 897, "symmetry": "T2", "relative_intensity": 100, "raman_active": true, "kinetic_energy": "B 51%, O 49%", "motion": "stretches B–O"}, {"frequency_cm-1": 909, "symmetry": "T1", "relative_intensity": null, "raman_active": false, "kinetic_energy": "B 50%, O 50%", "motion": "stretches B–O"}, {"frequency_cm-1": 1050, "symmetry": "T2", "relative_intensity": 1, "raman_active": true, "kinetic_energy": "B 83%, O 17%", "motion": "stretches B–O"}, {"frequency_cm-1": 1089, "symmetry": "T2", "relative_intensity": 15, "raman_active": true, "kinetic_energy": "B 81%, O 19%", "motion": "stretches B–O"}, {"frequency_cm-1": 1091, "symmetry": "T1", "relative_intensity": null, "raman_active": false, "kinetic_energy": "O 50%, B 49%", "motion": "stretches B–O"}, {"frequency_cm-1": 1098, "symmetry": "E", "relative_intensity": null, "raman_active": true, "kinetic_energy": "B 51%, O 48%", "motion": "stretches B–O"}]}, "structure": {"cell": {"a": 7.48}, "sites": [["Mg", "8c", 0.1552, 0.1552, 0.1552], ["B", "12d", 0.25, 0.5, 0], ["O", "2a", 0, 0, 0], ["O", "24g", 0.1408, 0.1408, 0.4164]], "relaxed_in": "r²SCAN", "starting_structure": "a guess, made by putting other elements into another crystal's structure, and relaxing or resizing it with learned potentials"}, "ground_state": {"method": "r²SCAN", "program": "dft", "energy_above_hull_meV_per_atom": 19, "magnetic_order": "none"}, "notes_on_the_results": {"notes": ["The Born charges, as means over directions and each element's atoms, are 1.99 for Mg, 2.46 for B and −1.75 for O. A line's dipole needn't follow from the mean Born charges, since their principal values run from −2.55 to −1.17 for O. A flat surface's strongest phonon polariton, at which the permittivity is −1, lies at 1147 cm⁻¹, and most of its motion is that of lines of higher frequency than the one at 897 cm⁻¹."]}, "run_times": {"this_property": ["r²SCAN DFPT Γ-point phonons, permittivity and Born charges with their ground state (23 atoms, 4×4×4 k-mesh, further k-points of its own for the field's response): 23 s on 16 vCPUs (Intel Xeon)."]}}